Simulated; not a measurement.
{"series": "Adsorption of fluorinating gases on bare rutile SnO₂(110)", "what_changes": "the gas", "about": "These values are gathered from the members' own records, and the series may have further members that aren't given here. A pair of members is compared in the methods that have both. The methods disagree on it if two put it in opposite orders, each by more than any stated margin, and it's otherwise too close to tell if one is within that margin. Signs are counted likewise. A percentage is null where the mean size is within the margin. Agreement between methods doesn't show that they're right.", "quantities": [{"quantity": "adsorption energy, in eV", "methods_and_checks": ["Plane-wave PAW DFT, with one adsorbate in a periodic slab's cell. A learned potential proposed the poses, r²SCAN+rVV10 relaxed the best, and the other functionals took its lowest structure, which they relaxed again on metals and left as it was elsewhere, so another form may be lower in them. Each value is for the lowest structure found in which the adsorbate stays whole, counted from the clean slab and the free adsorbate, and is negative for binding. A member that reacted in every start, or in effect in its lowest structure, is missing. Reactions weren't searched for and no barrier was calculated, so a member with no remark on a lower product may be only metastable too. Members can also differ in their cell, as each one's coverage shows, and unlike surfaces in their slab's thickness and in how fully they're ended."], "members": [{"member": "NF3", "note": "0.8 per nm²; N partly bonded to the surface's Sn at 2.58 Å; the search also met a lower product of a reaction, at -6.47 eV in r²SCAN+rVV10; its class is unchecked against measurements", "r²SCAN+rVV10": -0.57, "rev-vdW-DF2": -0.36, "RPBE-D3": -0.2, "HSE06-D3": -0.45, "ωB97M-V": -0.58}, {"member": "SF6", "note": "0.8 per nm²; no bond to the surface; its class is unchecked against measurements", "r²SCAN+rVV10": -0.53, "rev-vdW-DF2": -0.33, "RPBE-D3": -0.25, "HSE06-D3": -0.45, "ωB97M-V": -0.55}, {"member": "ClF3", "note": "0.8 per nm²; F bonded to the surface's Sn at 2.14 Å; the search also met a lower product of a reaction, at -4.38 eV in r²SCAN+rVV10; its class is unchecked against measurements", "r²SCAN+rVV10": -1.13, "rev-vdW-DF2": -0.82, "RPBE-D3": -0.61, "HSE06-D3": -0.96, "ωB97M-V": -1.18}, {"member": "XeF2", "note": "0.8 per nm²; F bonded to the surface's Sn at 2.14 Å; the search also met a lower product of a reaction, at -2.24 eV in r²SCAN+rVV10; its class is unchecked against measurements", "r²SCAN+rVV10": -1.27, "rev-vdW-DF2": -0.98, "RPBE-D3": -0.82, "HSE06-D3": -1.2, "ωB97M-V": -1.38}], "agreement": {"margin": 0.05, "all methods": {"on_each_member's_sign": {"agree": 4, "disagree": 0}, "on_each_pair's_order": {"agree": 5, "disagree": 0, "too_close_to_tell": 1}}, "rev-vdW-DF2 against r²SCAN+rVV10": {"on_each_member's_sign": {"agree": 4, "disagree": 0}, "on_each_pair's_order": {"agree": 5, "disagree": 0, "too_close_to_tell": 1}, "mean_difference": 0.253, "mean_absolute_difference_as_percent_of_the_mean_size": 28.9, "mean_absolute_difference_in_changes_between_members_as_percent_of_their_mean_size": 14.7}, "RPBE-D3 against r²SCAN+rVV10": {"on_each_member's_sign": {"agree": 4, "disagree": 0}, "on_each_pair's_order": {"agree": 5, "disagree": 0, "too_close_to_tell": 1}, "mean_difference": 0.405, "mean_absolute_difference_as_percent_of_the_mean_size": 46.3, "mean_absolute_difference_in_changes_between_members_as_percent_of_their_mean_size": 28.8}, "HSE06-D3 against r²SCAN+rVV10": {"on_each_member's_sign": {"agree": 4, "disagree": 0}, "on_each_pair's_order": {"agree": 5, "disagree": 0, "too_close_to_tell": 1}, "mean_difference": 0.11, "mean_absolute_difference_as_percent_of_the_mean_size": 12.6, "mean_absolute_difference_in_changes_between_members_as_percent_of_their_mean_size": 12.2}, "ωB97M-V against r²SCAN+rVV10": {"on_each_member's_sign": {"agree": 4, "disagree": 0}, "on_each_pair's_order": {"agree": 5, "disagree": 0, "too_close_to_tell": 1}, "mean_difference": -0.0475, "mean_absolute_difference_as_percent_of_the_mean_size": 5.4, "mean_absolute_difference_in_changes_between_members_as_percent_of_their_mean_size": 11.9}}}]}